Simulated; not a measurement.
{"formula": "Rb3KRe2O9", "space_group": "P6_3/mmc", "property": "lattice thermal conductivity", "of": {"temperature_K": 300}, "method": {"name": "harmonic phonons by finite displacements in r²SCAN", "program": "Our DFT code for the forces and phonopy 4.13 for the interpolation, with our own scripts for the force constants and sums", "known_error": "In our tests of r²SCAN, 11 of 136 crystals with a measured structure had an imaginary mode, and in 7 crystals whose lowest mode was at 20i to 73i cm⁻¹, VASP's lay within 9 cm⁻¹ of it."}, "notes": ["The values leave out spin–orbit coupling.", "The remaining notes are on the crystal's structure and ground state.", "The gap in r²SCAN is typically 20 to 30% too narrow, by our tests."], "caution": "Some of these results are doubtful; see the notes after them.", "values": {"conductivity_W_per_m_K": null}, "structure": {"cell": {"a": 6.265, "c": 15.621}, "sites": [["Rb", "2b", 0, 0, 0.25], ["Rb", "4f", "1/3", "2/3", 0.1244], ["K", "2a", 0, 0, 0], ["Re", "4f", "1/3", "2/3", 0.6569], ["O", "6h", 0.5357, 0.0714, 0.25], ["O", "12k", 0.1882, 0.3764, 0.6064]], "relaxed_in": "r²SCAN", "starting_structure": "a guess, made by putting other elements into another crystal's structure, and relaxing or resizing it with learned potentials"}, "ground_state": {"method": "r²SCAN", "program": "our DFT code", "energy_above_hull_meV_per_atom": 0, "magnetic_order": "none"}, "notes_on_the_results": {"notes": ["No conductivity was calculated, since the Boltzmann equation needs every phonon to be real.", "There are imaginary modes at 4 of the 4 wavevectors that were calculated. The lowest calculated mode is 128i cm⁻¹ at M. It has 59% of its kinetic energy on O and 36% on Re. O moves furthest. So the crystal would distort at 0 K, unless zero-point motion prevents it. Heat can make such a structure stable, which harmonic phonons can't show."]}, "run_times": {"this_property": ["Our DFT code, r²SCAN single point (30 atoms, 72 k-points): 18 s on 4 vCPUs (AMD EPYC).", "Our DFT code, r²SCAN single point, 49 runs: from 13 s (30 atoms, 72 k-points) to 3.1 min (60 atoms, 36 k-points) on 16 vCPUs, summing to 35 min.", "Our DFT code, r²SCAN DFPT permittivity and Born charges with their ground state (30 atoms, 50 k-points, further k-points of its own for the field's response): 26 s on 16 vCPUs (Intel Xeon).", "phonopy, phonon spectrum and thermal properties from given force constants (30 atoms): 4 s on 4 vCPUs (AMD EPYC).", "phonopy, phonon density of states from given force constants (30 atoms): 3 s on 4 vCPUs (AMD EPYC).", "Together these used 9.5 vCPU-hours."]}}